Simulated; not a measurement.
{"material": "amorphous Al₆₄Si₃₆ oxynitride with 9% N", "family": "silicate, aluminate and oxynitride glasses", "design": {"Al": 64, "Mg": 0, "Sr": 0, "La": 0, "Y": 0, "Sc": 0, "Ta": 0, "Ti": 0, "nitrogen": 9}, "nominal_atomic_percent": {"Al": 24.54, "Si": 13.81, "O": 56.1, "N": 5.55}, "method": "One small cell of this glass, which a learned potential quenched from the melt. r²SCAN in the DFT code relaxed the atoms without spin, in a cell whose volume the potential had set, and HSE06 was run on the result. A gap lies between a cell's highest filled and lowest empty levels at Γ, so tail and defect states count. The formation energy is from the elements' crystals and O₂ and N₂ molecules, with no correction. The quench is many orders of magnitude faster than any real melt's, and the glass has no hydrogen or pores, so a deposited film may be denser or lighter. This composition may crystallise, unmix or lose nitrogen when it is really melted.", "check_against_measurements": "None of these values has been checked against measurements.", "atoms_in_the_cell": {"Al": 20, "N": 4, "O": 46, "Si": 11}, "shows_crystalline_order": false, "formation_energy_ev_per_atom": -2.867, "r2scan_gap_ev": 4.151, "hse06_gap_ev": 5.124, "relaxation": {"converged": true, "steps": 9, "energy_change_ev": -0.108, "largest_force_left_ev_per_angstrom": 0.031}, "structure_from_the_learned_potential": {"cubic_cell_side_angstrom": 10.012, "positions_angstrom": {"Al": [[1.289, 9.592, 4.18], [5.698, 9.365, 2.813], [9.274, 6.054, 9.982], [7.938, 5.263, 4.961], [8.961, 2.242, 5.385], [4.702, 2.99, 1.41], [7.208, 3.089, 2.622], [9.403, 2.908, 0.346], [2.07, 9.083, 6.769], [6.145, 1.31, 5.069], [0.692, 0.088, 9.71], [6.215, 6.841, 0.217], [1.393, 5.08, 7.475], [8.89, 4.373, 7.539], [3.035, 7.312, 2.465], [0.78, 6.947, 4.757], [4.688, 4.145, 4.583], [1.448, 2.028, 8.002], [3.491, 1.44, 4.557], [4.238, 6.464, 7.511]], "N": [[7.269, 0.864, 9.036], [7.657, 1.816, 4.067], [7.236, 0.029, 1.984], [4.847, 2.506, 5.584]], "O": [[8.944, 1.126, 6.771], [6.452, 8.53, 0.09], [0.564, 3.491, 7.449], [5.661, 3.066, 8.206], [0.632, 1.92, 9.642], [6.105, 7.927, 3.689], [8.742, 2.135, 1.79], [0.963, 4.906, 3.11], [8.211, 3.395, 8.961], [3.689, 4.126, 0.632], [4.326, 4.792, 6.536], [7.653, 6.416, 9.181], [3.097, 7.733, 7.105], [1.727, 7.874, 3.504], [0.491, 2.816, 4.76], [8.277, 3.775, 5.96], [6.193, 6.1, 1.789], [5.012, 0.549, 3.935], [4.028, 8.862, 2.101], [9.594, 4.53, 0.922], [3.064, 2.609, 7.698], [9.748, 0.146, 3.519], [6.502, 0.329, 6.424], [6.401, 2.9, 0.75], [4.763, 6.26, 9.406], [2.45, 0.318, 5.514], [0.779, 8.442, 5.684], [9.243, 6.301, 4.18], [9.328, 6.746, 1.579], [2.608, 6.547, 0.973], [8.195, 4.488, 3.129], [2.735, 5.451, 8.493], [2.43, 0.708, 3.162], [5.857, 7.1, 7.277], [1.42, 0.182, 8.044], [6.179, 5.387, 4.505], [9.163, 9.417, 0.091], [2.947, 3.457, 4.242], [1.952, 9.689, 0.783], [1.403, 5.356, 5.615], [4.067, 6.192, 3.401], [9.988, 5.66, 8.407], [8.08, 8.606, 7.59], [5.422, 3.42, 2.992], [8.137, 5.998, 6.674], [4.053, 1.391, 1.237]], "Si": [[6.799, 2.492, 9.2], [9.469, 5.43, 2.552], [1.434, 4.056, 4.428], [7.401, 7.129, 7.61], [5.692, 6.441, 3.294], [8.456, 0.83, 2.863], [4.446, 3.194, 7.091], [3.095, 0.221, 1.735], [3.384, 5.552, 0.002], [7.56, 9.689, 0.325], [7.737, 0.215, 7.428]]}}, "structure_relaxed_by_dft": {"cubic_cell_side_angstrom": 10.012, "positions_angstrom": {"Al": [[1.3, 9.571, 4.208], [5.768, 9.308, 2.771], [9.24, 6.077, 9.982], [7.9, 5.282, 4.946], [9.015, 2.281, 5.367], [4.714, 2.981, 1.401], [7.228, 3.071, 2.598], [9.41, 2.935, 0.332], [2.015, 8.998, 6.818], [6.206, 1.312, 5.064], [0.701, 0.085, 9.744], [6.196, 6.837, 0.208], [1.376, 5.116, 7.487], [8.87, 4.414, 7.522], [3.002, 7.334, 2.443], [0.707, 6.976, 4.751], [4.682, 4.099, 4.55], [1.407, 2.018, 7.995], [3.617, 1.166, 4.632], [4.248, 6.437, 7.537]], "N": [[7.344, 0.858, 9.044], [7.702, 1.827, 4.072], [7.28, 0.056, 1.983], [4.791, 2.441, 5.547]], "O": [[9.003, 1.137, 6.748], [6.459, 8.529, 0.141], [0.542, 3.522, 7.461], [5.646, 2.977, 8.18], [0.612, 1.909, 9.635], [6.227, 7.879, 3.621], [8.777, 2.158, 1.789], [0.906, 5.003, 3.11], [8.195, 3.41, 8.932], [3.693, 4.142, 0.692], [4.367, 4.758, 6.597], [7.622, 6.44, 9.157], [2.992, 7.61, 7.154], [1.704, 7.88, 3.512], [0.537, 2.877, 4.746], [8.271, 3.792, 5.944], [6.152, 6.047, 1.746], [5.12, 0.422, 3.981], [4.059, 8.857, 2.091], [9.562, 4.561, 0.91], [3.038, 2.558, 7.672], [9.808, 0.181, 3.506], [6.535, 0.395, 6.46], [6.41, 2.893, 0.73], [4.733, 6.263, 9.391], [2.481, 0.19, 5.565], [0.71, 8.451, 5.695], [9.158, 6.352, 4.159], [9.251, 6.785, 1.576], [2.583, 6.571, 0.947], [8.17, 4.495, 3.123], [2.704, 5.35, 8.541], [2.52, 0.685, 3.22], [5.83, 7.174, 7.265], [1.415, 0.147, 8.076], [6.132, 5.369, 4.483], [9.189, 9.354, 0.097], [2.96, 3.763, 4.219], [1.944, 9.706, 0.848], [1.309, 5.422, 5.643], [4.071, 6.279, 3.362], [9.965, 5.715, 8.397], [8.094, 8.625, 7.574], [5.444, 3.362, 2.982], [8.095, 6.021, 6.661], [4.094, 1.373, 1.237]], "Si": [[6.807, 2.471, 9.185], [9.409, 5.48, 2.555], [1.431, 4.162, 4.415], [7.373, 7.164, 7.591], [5.684, 6.433, 3.255], [8.497, 0.847, 2.866], [4.417, 3.147, 7.08], [3.131, 0.218, 1.755], [3.369, 5.541, 0.015], [7.593, 9.672, 0.335], [7.788, 0.239, 7.425]]}}, "run_times": ["a learned potential's quench at 7 K/ps in LAMMPS, 4 melts to a run, 4 runs (399 atoms): 3,875 to 6,400 s each on 4 vCPUs (AMD EPYC).", "a learned potential's quench of 6 small cells in LAMMPS (81 atoms): 219 s on 4 vCPUs (AMD EPYC).", "r²SCAN relaxation, 6 runs (78 to 81 atoms): 11 to 35 s each on 16 vCPUs (AMD EPYC).", "r²SCAN single point, 6 runs (78 to 81 atoms): 5 to 18 s each on 16 vCPUs (AMD EPYC, Intel Xeon).", "HSE06 single point, 6 runs (78 to 81 atoms): 21 to 51 s each on 16 vCPUs (Intel Xeon)."]}